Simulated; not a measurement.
{"property": "segregation of a dopant, solute or vacancy to a planar fault", "host": "W", "host_structure": "bcc", "fault": "top of the slip by 1/2[1 1 -1] on (1 1 2)", "guest": "Co on a site of W", "series": ["Guests on sites of W at the top of the slip by 1/2[1 1 -1] on (1 1 2) in bcc W"], "definition": "A segregation energy is that of the cell with the guest at a site, less that with it at the reference, 11.1 Å from the fault's middle. A negative one means that the fault binds the guest. The crystal has slipped by 0.43 of the vector, where its energy is highest, so a negative one lowers the barrier to slip.", "method": "r²SCAN, with plane waves and PAW, in a fixed periodic cell of 102 sites, in which the faults lie 22 Å apart and the guest 9.0 Å from its images. The learned potential PET-MAD, which knows no charge, relaxed 15 starts, with the guest or its neighbours pushed off each site. r²SCAN relaxed every atom, from each ideal site, keeping each start's symmetry, with each atomic plane's centre held sideways. The plane waves faded out smoothly about a cutoff of 510 eV, with Gaussian smearing of 0.2 eV, and energies are taken to zero width. It was relaxed on 4×4×1 k-points, and its energy is on 7×7×2. The DFT code's search for lower electronic states ran on each final structure, on the coarser mesh, and included magnetic ones. PBEsol and RPBE repeated the main sites as single points on r²SCAN's structures, at 390 and 390 eV. The structures were scaled by 0.995 for PBEsol and 1.009 for RPBE, which brings the pure host to that functional's own volume. There is no spin–orbit coupling, and no vibration or temperature. Neighbours are listed out to 3.35 Å, or to 1.22 times the nearest one's distance if that is more.", "known_errors": "These segregation energies haven't been checked against measurements. Wider or longer cells, or denser k-meshes, moved the energies of ten substitutional solutes in nonmagnetic elemental metals by 0.005 eV (5%) on average, and at most by 0.02. Larger cells weren't tried in compounds. A search with three times the starts and no symmetry changed one of 13 cases drawn at random, none of them an interstitial, by over 0.01 eV. That was Ni in TiN, by 0.06, which can leave its site in several directions. A metal's expansion is an estimate, corrected by the finer mesh's stress and a guessed stiffness, and can differ by 0.05 Å from its relaxed structure's.", "doubts": ["Some of these results are doubtful; see the notes after them."], "segregation_energy_on_the_site_nearest_the_fault's_middle_eV": {"r2SCAN": -0.797, "PBEsol": -1.014, "RPBE": -0.874}, "agreement": "The methods agree on the sign. They span 0.217, or 24% of their mean size.", "sites": [{"height_ang": -0.75, "segregation_energy_eV": {"r2SCAN": -0.797, "PBEsol": -1.014, "RPBE": -0.874}, "r2SCAN": {"without_the_guest": {"neighbours_ang": "2 W at 2.713, 5 W at 2.743, 1 W at 2.869, 3 W at 3.168", "bader_charge_e": -0.03}, "neighbours_ang": "1 W at 2.580, 1 W at 2.605, 2 W at 2.644, 2 W at 2.670, 1 W at 2.686, 1 W at 2.979, 1 W at 2.998, 2 W at 3.097", "move_off_the_site_ang": 0.17, "bader_charge_e": -0.32, "moment_muB": 1.64, "segregation_on_the_coarser_mesh_eV": -0.819}}, {"height_ang": -2.04, "segregation_energy_eV": {"r2SCAN": -0.375, "PBEsol": -0.457, "RPBE": -0.402}, "r2SCAN": {"without_the_guest": {"neighbours_ang": "1 W at 2.736, 4 W at 2.743, 2 W at 2.747, 1 W at 2.869, 1 W at 3.162, 4 W at 3.169", "bader_charge_e": 0.03}, "neighbours_ang": "1 W at 2.679, 1 W at 2.692, 2 W at 2.720, 2 W at 2.729, 1 W at 2.767, 1 W at 2.819, 2 W at 3.120, 1 W at 3.125, 2 W at 3.166", "move_off_the_site_ang": 0.05, "bader_charge_e": -0.16, "moment_muB": 1.76, "segregation_on_the_coarser_mesh_eV": -0.401}}, {"height_ang": -3.34, "segregation_energy_eV": {"r2SCAN": -0.03}, "r2SCAN": {"without_the_guest": {"neighbours_ang": "1 W at 2.732, 2 W at 2.738, 5 W at 2.745, 1 W at 3.158, 2 W at 3.163, 3 W at 3.170", "bader_charge_e": 0.01}, "neighbours_ang": "1 W at 2.711, 3 W at 2.719, 1 W at 2.727, 2 W at 2.735, 1 W at 2.748, 1 W at 3.114, 5 W at 3.140", "move_off_the_site_ang": 0.01, "bader_charge_e": -0.12, "moment_muB": 1.83, "segregation_on_the_coarser_mesh_eV": -0.044}}, {"height_ang": -9.8, "segregation_energy_eV": {"r2SCAN": 0.027}, "r2SCAN": {"without_the_guest": {"neighbours_ang": "8 W at 2.744, 6 W at 3.169", "bader_charge_e": 0.0}, "neighbours_ang": "3 W at 2.733, 5 W at 2.737, 4 W at 3.138, 2 W at 3.143", "move_off_the_site_ang": 0.0, "bader_charge_e": -0.1, "moment_muB": 1.9, "segregation_on_the_coarser_mesh_eV": 0.026}}, {"height_ang": -11.09, "role": "the reference", "stands_at_eV": 0.0, "r2SCAN": {"without_the_guest": {"neighbours_ang": "8 W at 2.744, 6 W at 3.169", "bader_charge_e": 0.0}, "neighbours_ang": "6 W at 2.735, 2 W at 2.737, 6 W at 3.140", "move_off_the_site_ang": 0.0, "bader_charge_e": -0.1, "moment_muB": 1.89}}], "relaxation_volume_at_the_reference_from_the_cell's_pressure_r2SCAN_ang3": -3.4, "clean_fault_r2SCAN": {"energy_mJ_per_m2": 2019, "expansion_along_the_normal_ang": 0.19, "volume_for_each_site_ang3": 16.05}, "perfect_crystal_r2SCAN": {"space_group": "Im-3m (229)", "unstrained_cell_to_which_the_indices_refer": {"a_ang": 3.169, "b_ang": 3.169, "c_ang": 3.169, "alpha": 90.0, "beta": 90.0, "gamma": 90.0}, "bulk_modulus_at_fixed_shape_and_sites_GPa": 319}, "structures_r2SCAN": {"about": "The atoms are those nearest the guest, in Å from it, with z along the fault's normal.", "cell_ang": [[0.0, -8.963, 0.0], [8.233, 4.482, 0.0], [0.65, -2.241, 22.181]], "at_a_height_of_-0.75_ang": ["Co 0.000 0.000 0.000", "W 0.945 -0.001 -2.401", "W -2.599 0.000 0.173", "W -0.862 2.243 -1.099", "W -0.863 -2.245 -1.100", "W -0.230 2.130 1.593", "W -0.227 -2.134 1.591", "W 2.680 -0.002 0.175", "W 0.692 -0.002 2.898", "W -1.773 -0.002 -2.418", "W 1.855 2.225 -1.092", "W 1.854 -2.228 -1.093", "W -2.066 -0.001 2.994", "W 2.522 2.262 1.683", "W 2.528 -2.265 1.683", "W -2.964 2.198 1.664", "W -2.967 -2.200 1.663", "W 0.044 2.242 -3.689", "W 0.043 -2.245 -3.689", "W -3.609 -2.249 -1.109", "W -3.611 2.246 -1.109", "W 3.685 -0.002 -2.401", "W 0.084 4.479 0.194", "W 3.442 -0.002 2.933", "W -1.133 2.236 4.232", "W -1.133 -2.239 4.231", "W 1.601 2.233 4.243", "W 1.601 -2.235 4.243", "W -0.875 -0.002 -4.985"], "at_the_reference": ["Co 0.000 0.000 0.000", "W 0.912 0.000 -2.576", "W -0.912 0.000 2.576", "W 0.910 -2.237 1.286", "W -0.910 2.237 -1.286", "W 0.908 2.237 1.287", "W -0.908 -2.237 -1.287", "W 2.737 0.000 -0.001", "W -2.737 0.000 0.001", "W 1.814 0.000 2.559", "W -1.814 0.000 -2.559", "W 1.816 -2.221 -1.280", "W -1.816 2.221 1.280", "W 1.816 2.220 -1.280", "W -1.816 -2.220 1.280", "W 0.000 -2.239 -3.872", "W 0.000 2.239 3.872", "W 0.000 2.239 -3.872", "W 3.651 2.239 1.291", "W -3.651 -2.239 -1.291", "W 0.000 -2.239 3.872", "W 3.652 -2.239 1.291", "W -3.652 2.239 -1.291", "W -3.657 0.000 2.579", "W 3.657 0.000 -2.579", "W 0.000 4.482 0.000"]}, "notes_on_the_results": {"doubts": ["The two farthest sites differ by 0.027 eV, or 3% of the largest energy near the fault, so the reference is that uncertain.", "In PBEsol the largest moments at the main sites are 1.46, 0.68 and 1.1 μB, unlike r²SCAN's, so its energies are of another magnetic state."]}, "run_times": ["r²SCAN relaxation of the perfect crystal, in the DFT code (1 atoms): 11 s on 8 vCPUs (AMD EPYC).", "r²SCAN single points of the perfect crystal, in the DFT code (17 atoms): 306 s on 8 vCPUs (AMD EPYC).", "r²SCAN relaxations and single points along a slip, in the DFT code, 2 runs (17 atoms): 165 to 1,400 s each on 16 vCPUs (AMD EPYC).", "a search of a guest's sites and forms on the learned potential PET-MAD (102 atoms): 35 s on 16 vCPUs (Intel Xeon).", "r²SCAN runs of the wide cell without a guest, in the DFT code, 2 runs (102 atoms): 185 to 457 s each on 16 vCPUs (AMD EPYC).", "r²SCAN relaxation and single point of a guest at one site, in the DFT code, 4 runs (102 atoms): 63 to 87 s each on one H100.", "r²SCAN relaxation and single point of a guest at one site, in the DFT code (102 atoms): 2,483 s on 16 vCPUs (AMD EPYC 9755).", "PBEsol search for the perfect crystal's volume, in the DFT code (1 atoms): 5 s on 8 vCPUs (AMD EPYC).", "PBEsol single points on r²SCAN's structures, in the DFT code (102 atoms): 954 s on 16 vCPUs (AMD EPYC 9755).", "PBEsol single points on r²SCAN's structures, in the DFT code, 2 runs (102 atoms): 33 to 34 s each on one H100.", "RPBE search for the perfect crystal's volume, in the DFT code (1 atoms): 5 s on 8 vCPUs (AMD EPYC).", "RPBE single points on r²SCAN's structures, in the DFT code (102 atoms): 2,129 s on 16 vCPUs (Intel Xeon).", "RPBE single points on r²SCAN's structures, in the DFT code, 2 runs (102 atoms): 29 to 31 s each on one H100."]}